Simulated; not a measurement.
{"material": "P-4m2 Si₃Ge(110) [diamond structure (100)] on P4₂/nmc Zn₃P₂(001)", "family": "junctions of semiconductors and insulators", "design": {"substrate": "Zn3P2", "film": "Si3Ge", "fit": 1}, "method": "One abrupt interface between two stoichiometric slabs in vacuum, at 0 K, with the film strained to the substrate. Indices are on the axes of each space group's standard setting. Each crystal was relaxed beforehand in r²SCAN+rVV10 in VASP. The learned potential PET-MAD ranked its faces and endings, and with D3 chose the arrangement, and but for magnetic metals and some other magnets set the film's thinning and inner displacements and each slab's far face, which DFT holds as they are. r²SCAN+rVV10 in our DFT code (PAW, 480 eV, dipole correction) relaxed up to 6 Å on each side of the interface, and the same atoms of each slab alone, for up to three pairs of endings. The values are those of the pair with the highest work of separation less the cost of its two cuts, which is the potential's less what the bare slabs gain in DFT. Band edges are those of the unstrained bulk crystals in HSE06, plus any spin–orbit shift from r²SCAN in VASP, lined up by the atoms' potentials in each slab's middle, and followed to the interface along any field there.", "check_against_measurements": {"summary": "The valence offsets were compared with published measurements on 103 pairs, whatever face was measured, and the conduction offsets on 40, many of them derived from measured gaps. They were 0.91 and 0.93 eV off (root mean square). Half of the valence offsets were within 0.38 eV, but 19 missed by over 1 eV, and the worst by 3.9 eV. Sorted afterwards, those with a face that is said to be made neutral by a partly filled plane, or with a warning of a field, did no better than predicting no change, and those with a gap of over 6 eV were about 1.2 eV off. The work and the dipole are unchecked. About a fifth of the library was added after this comparison: most of its magnets, ordered alloys and semimetals, every crystal of over 24 atoms, and those with Pr, Nd or a noble gas.", "properties": {"valence offset": {"bar": "missed, with a mean error in a change of 0.92 eV, against a bar of 0.35 and 1.76 for predicting no change", "least_change_taken_as_resolved": "0.95 eV"}, "conduction offset": {"bar": "missed, with a mean error in a change of 0.70 eV, against a bar of 0.35 and 1.42 for predicting no change", "least_change_taken_as_resolved": "0.95 eV"}}}, "warnings": ["Under this face, Si₃Ge's ordered cell has planes with unlike shares of Si and Ge, where a random alloy's are alike. So its bare levels and the values belong to this ordering and ending, and needn't be the alloy's.", "Only those faces of Zn₃P₂ that have small cells were tried, so it may have one of lower energy.", "Si₃Ge is a small ordered cell, which stands for a crystal whose mixed atoms are usually disordered. Its gap and band edges may differ from a random one's by a few tenths of an eV.", "Nothing tests how far the two crystals would react in time, or whether this interface could be grown. Other faces, endings or oxygen contents can give very different values."], "caution": "Some of these results are doubtful; see the notes after them.", "substrate": {"formula": "Zn3P2", "space_group": "P4_2/nmc", "lattice_lengths_A": [7.996, 7.996, 11.306], "face": "(001)", "cells_in_the_ending": 1, "outer_planes_before_relaxing": "P₂, Zn₂ at 1.2 Å, Zn₄ at 1.6 Å, P₄ at 2.9 Å (the cut goes through a plane of P₄, and leaves it partly filled, with P₂)", "on_the_relaxed_bare_face": "each element's outermost atom lies at a depth of 0.0 Å for P and 0.5 Å for Zn", "hse06_gap_eV": 1.17, "r2scan_rvv10_gap_without_spin_orbit_coupling_eV": 0.67, "spin_orbit_coupling_included": true, "bare_ionisation_energy_eV": 4.8, "bare_electron_affinity_eV": 3.63}, "film": {"formula": "Si3Ge", "space_group": "P-4m2", "lattice_lengths_A": [3.868, 3.868, 5.496], "face": "(110)", "cells_in_the_ending": 1, "outer_planes_before_relaxing": "Si, SiGe at 1.4 Å, Si₂ at 2.7 Å (the cut goes through a plane of Si₂, and leaves it partly filled, with Si)", "on_the_relaxed_bare_face": "each element's outermost atom lies at a depth of 0.0 Å for Ge and 0.9 Å for Si", "note": "The lattice lengths are the unstrained crystal's, and the bare levels the strained film's.", "hse06_gap_eV": 0.82, "r2scan_rvv10_gap_without_spin_orbit_coupling_eV": 0.47, "spin_orbit_coupling_included": true, "bare_ionisation_energy_eV": 5.15, "bare_electron_affinity_eV": 4.32}, "fit": "2 cells of Si₃Ge(110) on 1 of Zn₃P₂(001), with [1-1-1] along [100], in 63.9 Å² and 160 atoms; the film is strained by +3.4% and +2.9% in the plane and −2.8% along its normal", "values": {"valence_offset_eV": -0.28, "conduction_offset_eV": -0.63, "work_of_separation_J_per_m2": 1.51, "shortest_distance_across_A": 2.21, "interface_dipole_eV": 0.06, "alignment": "staggered (type II), with the lower conduction edge in Si₃Ge and the higher valence edge in Zn₃P₂"}, "standard_errors": {}, "definitions": {"valence_offset_eV": "The film's valence edge less the substrate's.", "conduction_offset_eV": "The film's conduction edge less the substrate's.", "work_of_separation_J_per_m2": "The energy to part the interface into two relaxed slabs, with the film still strained.", "shortest_distance_across_A": "The shortest distance between an atom of the substrate and one of the film.", "interface_dipole_eV": "How far joining raises the film's levels against the substrate's, from where a common vacuum level puts them."}, "search": ["the learned potential PET-MAD, with D3's dispersion, relaxed 32 placings of 2 pairs of endings, and has a work of separation of 1.62 J/m² for this one", "Zn₃P₂ ends, before relaxing and in one cell of its face, in P₂, Zn₂ at 1.2 Å, Zn₄ at 1.6 Å, P₄ at 2.9 Å (the cut goes through a plane of P₄, and leaves it partly filled, with P₂)", "Si₃Ge ends, before relaxing and in one cell of its face, in Si, SiGe at 1.4 Å, Si₂ at 2.7 Å (the cut goes through a plane of Si₂, and leaves it partly filled, with Si)", "Si₃Ge's indices are on its ordered cell's axes, and its (110) is the (100) face of its parent diamond structure", "the far face of Si₃Ge, away from the interface, is capped with hydrogen, which the count of atoms includes"], "other_endings": ["in the same DFT with Zn₃P₂ ending in Zn₂, P₂ at 1.2 Å, Zn₄ at 2.7 Å (the cut goes through a plane of P₄, and leaves it partly filled, with P₂), which ranks 0.23 J/m² behind: valence offset +0.01 eV, conduction offset −0.34 eV, dipole +0.50 eV and work of separation 1.30 J/m², with a bare ionisation energy of 4.66 eV for Zn₃P₂ and Si–P nearest across (its joined cell's furthest atom, of Zn, moved 2.70 Å; less sure, for states deep in a bare slab's gap, a rearranged joined cell, a rearranged bare slab and the start of a reaction or of mixing)"], "bonding": "shortest distance across 2.21 Å (Si–P, the film's atom first); contacts within 1.17 times their covalent radii and 0.7 Å of both atoms' shortest: Si–P 3.1 per nm² at 2.21–2.32 Å, Ge–P 1.6 per nm² at 2.43 Å, Si–Zn 3.1 per nm² at 2.45–2.66 Å, Ge–Zn 4.7 per nm² at 2.48–2.76 Å", "structure": {"cell_A": [[7.996, 0.0, 0.0], [0.0, 7.996, 0.0], [0.0, 0.0, 61.44]], "symbols": "P P Zn Zn Zn Zn Zn Zn P P P P Zn Zn Zn Zn Zn Zn P P P P Zn Zn Zn Zn Zn Zn P P P P Zn Zn Zn Zn Zn Zn P P P P Zn Zn Zn Zn Zn Zn P P P P Zn Zn Zn Zn Zn Zn P P P P Zn Zn Zn Zn Zn Zn P P P P Zn Zn Zn Zn Zn Zn P P Si Ge Si Si Si Ge Si Si Si Ge Si Si Si Ge Si Si Si Ge Si Si Si Ge Si Si Si Ge Si Si Si Ge Si Si Si Ge Si Si H H H H Si Ge Si Si Si Ge Si Si Si Ge Si Si Si Ge Si Si Si Ge Si Si Si Ge Si Si Si Ge Si Si Si Ge Si Si Si Ge Si Si H H H H", "substrate_atoms": 80, "positions_from_the_learned_potential_A": [[7.99, 0.0, 6.68], [7.99, 4.0, 6.82], [7.98, 6.02, 7.81], [7.96, 1.98, 7.81], [1.62, 0.01, 8.46], [6.36, 0.0, 8.46], [6.42, 4.0, 8.67], [1.56, 4.0, 8.66], [5.98, 1.95, 9.72], [2.01, 1.95, 9.71], [2.01, 6.05, 9.71], [5.98, 6.04, 9.72], [3.99, 5.74, 10.93], [3.99, 2.25, 10.94], [0.0, 2.23, 11.01], [0.0, 5.76, 11.01], [6.02, 7.99, 11.38], [1.98, 7.99, 11.38], [4.0, 0.0, 12.48], [4.0, 4.0, 12.5], [0.0, 0.0, 12.57], [0.0, 4.0, 12.59], [5.97, 4.0, 13.7], [2.02, 4.0, 13.7], [4.0, 1.74, 14.05], [4.0, 6.26, 14.05], [0.0, 6.26, 14.15], [0.0, 1.74, 14.15], [5.97, 2.03, 15.36], [2.03, 2.03, 15.36], [2.03, 5.97, 15.36], [5.97, 5.97, 15.36], [6.26, 0.0, 16.57], [1.74, 0.0, 16.57], [1.74, 4.0, 16.67], [6.26, 4.0, 16.67], [4.0, 5.97, 17.02], [4.0, 2.02, 17.02], [4.0, 0.0, 18.13], [0.0, 0.0, 18.15], [4.0, 4.0, 18.23], [0.0, 4.0, 18.24], [0.0, 6.02, 19.36], [0.0, 1.97, 19.36], [2.26, 0.0, 19.71], [5.74, 0.0, 19.71], [5.74, 4.0, 19.81], [2.26, 4.0, 19.81], [6.03, 1.97, 21.01], [1.97, 1.97, 21.01], [1.97, 6.03, 21.01], [6.03, 6.03, 21.01], [4.0, 5.74, 22.22], [4.0, 2.26, 22.22], [0.0, 2.26, 22.32], [0.0, 5.74, 22.32], [6.02, 0.0, 22.67], [1.97, 0.0, 22.67], [4.0, 0.0, 23.79], [4.08, 3.96, 23.79], [7.99, 0.03, 23.85], [0.01, 3.98, 23.84], [6.02, 4.06, 25.07], [2.06, 4.06, 24.87], [4.04, 1.74, 25.45], [4.03, 6.32, 25.43], [7.91, 6.28, 25.41], [7.86, 1.83, 25.38], [5.98, 2.03, 26.77], [1.93, 2.02, 26.64], [1.99, 5.87, 26.49], [5.96, 5.98, 26.66], [6.31, 7.97, 28.06], [1.28, 7.94, 27.48], [1.23, 4.0, 27.81], [6.39, 4.03, 27.87], [2.63, 6.23, 28.89], [3.19, 2.04, 28.71], [4.21, 7.99, 29.14], [3.07, 4.1, 29.92], [5.07, 6.11, 53.86], [1.03, 0.17, 52.54], [5.03, 7.98, 52.49], [7.02, 0.09, 51.2], [3.04, 0.03, 51.21], [7.04, 6.05, 49.88], [7.02, 2.06, 49.86], [5.01, 6.07, 48.54], [5.05, 2.03, 48.53], [1.02, 0.05, 47.2], [5.02, 0.05, 47.22], [6.99, 0.07, 45.88], [3.06, 0.04, 45.88], [7.02, 6.05, 44.54], [7.02, 2.05, 44.56], [4.99, 6.07, 43.22], [5.06, 2.04, 43.22], [1.02, 0.05, 41.88], [5.02, 0.05, 41.9], [6.99, 0.07, 40.56], [3.06, 0.04, 40.56], [7.02, 6.05, 39.22], [7.02, 2.05, 39.24], [4.99, 6.07, 37.9], [5.06, 2.04, 37.9], [1.02, 0.05, 36.56], [5.02, 0.05, 36.58], [6.98, 0.08, 35.21], [3.07, 0.07, 35.24], [7.0, 6.08, 33.83], [6.96, 2.02, 33.81], [4.91, 6.12, 32.51], [4.96, 2.06, 32.43], [0.23, 7.23, 29.58], [4.07, 0.07, 31.35], [1.56, 7.97, 31.47], [6.3, 6.11, 54.71], [3.88, 6.11, 54.76], [1.0, 6.99, 53.52], [5.01, 1.15, 53.42], [1.07, 2.11, 53.86], [5.03, 4.16, 52.54], [1.03, 3.99, 52.49], [3.03, 4.09, 51.2], [7.03, 4.03, 51.21], [3.04, 2.06, 49.88], [3.02, 6.06, 49.86], [1.01, 2.07, 48.54], [1.05, 6.03, 48.53], [5.02, 4.05, 47.2], [1.02, 4.05, 47.22], [2.99, 4.07, 45.88], [7.06, 4.03, 45.88], [3.02, 2.05, 44.54], [3.02, 6.05, 44.56], [0.99, 2.07, 43.22], [1.06, 6.03, 43.22], [5.02, 4.05, 41.88], [1.02, 4.05, 41.9], [2.99, 4.07, 40.56], [7.06, 4.03, 40.56], [3.02, 2.05, 39.22], [3.02, 6.05, 39.24], [0.99, 2.07, 37.9], [1.06, 6.03, 37.9], [5.02, 4.05, 36.56], [1.02, 4.05, 36.58], [3.0, 4.06, 35.31], [7.03, 4.03, 35.17], [3.02, 2.13, 33.92], [3.08, 6.01, 34.04], [1.01, 2.03, 32.55], [1.17, 6.02, 32.72], [5.2, 4.16, 31.06], [1.23, 4.07, 31.33], [7.68, 4.83, 29.73], [2.3, 2.11, 54.71], [7.88, 2.11, 54.76], [5.0, 3.0, 53.52], [1.01, 5.15, 53.42]], "relaxed_positions_A": [[7.99, 0.0, 6.68], [7.99, 4.0, 6.82], [7.98, 6.02, 7.81], [7.96, 1.98, 7.81], [1.62, 0.01, 8.46], [6.36, 0.0, 8.46], [6.42, 4.0, 8.67], [1.56, 4.0, 8.66], [5.98, 1.95, 9.72], [2.01, 1.95, 9.71], [2.01, 6.05, 9.71], [5.98, 6.04, 9.72], [3.99, 5.74, 10.93], [3.99, 2.25, 10.94], [0.0, 2.23, 11.01], [0.0, 5.76, 11.01], [6.02, 7.99, 11.38], [1.98, 7.99, 11.38], [4.0, 0.0, 12.48], [4.0, 4.0, 12.5], [0.0, 0.0, 12.57], [0.0, 4.0, 12.59], [5.97, 4.0, 13.7], [2.02, 4.0, 13.7], [4.0, 1.74, 14.05], [4.0, 6.26, 14.05], [0.0, 6.26, 14.15], [0.0, 1.74, 14.15], [5.97, 2.03, 15.36], [2.03, 2.03, 15.36], [2.03, 5.97, 15.36], [5.97, 5.97, 15.36], [6.26, 0.0, 16.57], [1.74, 0.0, 16.57], [1.74, 4.0, 16.67], [6.26, 4.0, 16.67], [4.0, 5.97, 17.02], [4.0, 2.02, 17.02], [4.0, 0.0, 18.13], [0.0, 0.0, 18.15], [4.0, 4.0, 18.23], [0.0, 4.0, 18.24], [0.0, 6.02, 19.36], [0.0, 1.97, 19.36], [2.26, 0.0, 19.71], [5.74, 0.0, 19.71], [5.74, 4.0, 19.81], [2.26, 4.0, 19.81], [6.03, 1.97, 21.01], [1.97, 1.97, 21.01], [1.97, 6.03, 21.01], [6.03, 6.03, 21.01], [4.0, 5.74, 22.22], [4.0, 2.26, 22.22], [0.0, 2.26, 22.32], [0.0, 5.74, 22.32], [6.02, 0.0, 22.67], [1.97, 0.0, 22.67], [4.0, 0.0, 23.79], [4.08, 3.96, 23.8], [7.99, 0.02, 23.87], [0.02, 3.98, 23.86], [6.02, 4.06, 25.06], [2.07, 4.02, 24.9], [3.99, 1.73, 25.45], [4.02, 6.28, 25.4], [7.88, 6.26, 25.43], [7.82, 1.84, 25.37], [5.94, 2.02, 26.79], [1.89, 2.02, 26.68], [1.98, 5.88, 26.52], [5.93, 5.99, 26.69], [6.31, 7.98, 28.06], [1.22, 7.93, 27.51], [1.16, 4.01, 27.8], [6.38, 4.02, 27.85], [2.64, 6.25, 28.9], [3.26, 2.06, 28.68], [4.23, 7.99, 29.16], [3.12, 4.11, 29.91], [5.13, 6.13, 53.91], [1.1, 0.19, 52.59], [5.1, 8.01, 52.54], [7.09, 0.11, 51.25], [3.1, 0.05, 51.26], [7.1, 6.08, 49.93], [7.08, 2.08, 49.91], [5.07, 6.09, 48.59], [5.11, 2.05, 48.58], [1.09, 0.08, 47.25], [5.09, 0.08, 47.27], [7.05, 0.09, 45.93], [3.12, 0.06, 45.93], [7.09, 6.07, 44.59], [7.09, 2.08, 44.61], [5.05, 6.09, 43.27], [5.12, 2.06, 43.27], [1.09, 0.08, 41.93], [5.09, 0.08, 41.95], [7.05, 0.09, 40.61], [3.12, 0.06, 40.61], [7.09, 6.07, 39.27], [7.09, 2.08, 39.29], [5.05, 6.09, 37.95], [5.12, 2.06, 37.95], [1.09, 0.08, 36.61], [5.09, 0.08, 36.63], [7.05, 0.09, 35.25], [3.14, 0.09, 35.28], [7.06, 6.09, 33.86], [7.03, 2.04, 33.84], [4.98, 6.15, 32.54], [5.04, 2.08, 32.44], [0.18, 7.24, 29.65], [4.12, 0.1, 31.37], [1.6, 7.98, 31.47], [6.36, 6.13, 54.76], [3.94, 6.13, 54.81], [1.07, 7.02, 53.57], [5.07, 1.18, 53.47], [1.14, 2.13, 53.91], [5.09, 4.18, 52.59], [1.1, 4.01, 52.54], [3.09, 4.11, 51.25], [7.1, 4.05, 51.26], [3.1, 2.08, 49.93], [3.09, 6.08, 49.91], [1.07, 2.1, 48.59], [1.12, 6.05, 48.58], [5.09, 4.07, 47.25], [1.09, 4.07, 47.27], [3.05, 4.09, 45.93], [7.12, 4.06, 45.93], [3.09, 2.07, 44.59], [3.09, 6.07, 44.61], [1.06, 2.09, 43.27], [1.12, 6.05, 43.27], [5.09, 4.07, 41.93], [1.09, 4.07, 41.95], [3.05, 4.09, 40.61], [7.12, 4.06, 40.61], [3.09, 2.07, 39.27], [3.09, 6.07, 39.29], [1.06, 2.09, 37.95], [1.12, 6.05, 37.95], [5.09, 4.07, 36.61], [1.09, 4.07, 36.63], [3.07, 4.07, 35.35], [7.08, 4.05, 35.21], [3.09, 2.14, 33.93], [3.14, 6.03, 34.07], [1.07, 2.03, 32.58], [1.22, 6.03, 32.73], [5.24, 4.2, 31.1], [1.28, 4.07, 31.33], [7.62, 4.84, 29.81], [2.36, 2.13, 54.76], [7.94, 2.14, 54.81], [5.07, 3.02, 53.57], [1.07, 5.17, 53.47]], "largest_force_eV_per_A": 0.02}, "notes_on_the_results": {"warnings": ["Zn₃P₂'s bare levels, and so the dipole, are those of its partly filled plane, and may be far from a real surface's. So may the line-up, where the crystals hardly bond.", "Alone, the slab of Si₃Ge has states deep in its gap, as a face that isn't fully reconstructed does. Its bare levels, the dipole and the work may therefore be far from a real surface's, and so may the line-up where the crystals hardly bond.", "The joined cell has rearranged, moving an atom of Zn in Zn₃P₂ by 1.5 Å and an atom of Si in Si₃Ge by 2.1 Å, and another search could end elsewhere.", "Alone, the slab of Zn₃P₂ has rearranged, moving an atom of Zn by 1.2 Å, much as in the joined cell. Its bare levels are that slab's, and the work is measured against it.", "Alone, the slab of Si₃Ge has rearranged, moving an atom of Si by 3.1 Å. Its bare levels are that slab's, and the work is measured against it."]}, "run_times": ["structure search with the learned potential PET-MAD and D3 (160 atoms): 519 s on 16 vCPUs (AMD EPYC).", "r²SCAN+rVV10 potentials and edges of a bulk crystal in our DFT code, 2 runs (4 to 40 atoms): 4 to 21 s each on 16 vCPUs (AMD EPYC).", "HSE06 band edges of a bulk crystal in our DFT code (40 atoms): 12 s on 60 vCPUs (AMD EPYC).", "HSE06 band edges of a bulk crystal in our DFT code (4 atoms): 7 s on 16 vCPUs (AMD EPYC).", "r²SCAN+rVV10 relaxation of a slab in our DFT code, 6 runs (80 to 160 atoms): 50 to 523 s each on 16 vCPUs (Intel Xeon).", "r²SCAN+rVV10 single point of a slab in our DFT code, 5 runs (80 to 160 atoms): 46 to 447 s each on 16 vCPUs (AMD EPYC, Intel Xeon)."]}